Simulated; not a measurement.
{"series": "Diffusion of Pt along grain boundaries of Ru (hcp)", "what_changes": "the boundary", "about": "These values are gathered from the members' own records, and the series may have further members that aren't given here. A pair of members is compared in the methods that have both. The methods disagree on it if two put it in opposite orders, each by more than any stated margin, and it's otherwise too close to tell if one is within that margin. Signs are counted likewise. A percentage is null where the mean size is within the margin. Agreement between methods doesn't show that they're right.", "quantities": [{"quantity": "activation energy in the easiest direction, in eV", "methods_and_checks": ["r²SCAN forms and saddles in the DFT code, from a learned potential's search, with the other methods as single points on those structures, scaled to their own lattices. They're at 0 K, with one defect in a small periodic cell. Each activation energy counts from the lowest state in its own cell, so a boundary that binds the mover can have a higher one than the crystal and still carry more. H, B, C, N and O were made to travel only as interstitials. This sort missed its lab check, of activation energies in metals. Differences between guests in one metal were off by 0.41 eV, or 148% of their measured size. Differences between metals' self-diffusion were off by 0.50 eV, or 54% of their measured size. Most guests' measurements are of the triple product, which includes segregation, and were compared with the route's top over the guest in the perfect crystal. The median of three of our higher-energy boundaries stood for a polycrystal. Each was taken in its easiest direction, though a real polycrystal needs the harder ones too."], "members": [{"member": "(10-11)[1-210] symmetric tilt boundary", "r²SCAN": 3.76, "PBEsol": 3.99, "RPBE": 3.5}, {"member": "(11-22)[1-100] symmetric tilt boundary", "r²SCAN": 3.45, "PBEsol": 3.66, "RPBE": 3.21}, {"member": "(10-12)[1-210] symmetric tilt boundary", "r²SCAN": 3.85, "PBEsol": 4.15, "RPBE": 3.61}, {"member": "(11-21)[1-100] symmetric tilt boundary", "r²SCAN": 3.26, "PBEsol": 3.51, "RPBE": 3.05}, {"member": "Σ7 (21-30)[0001] symmetric tilt boundary", "r²SCAN": 2.81, "PBEsol": 2.97, "RPBE": 2.62}], "agreement": {"margin": 0.05, "all methods": {"on_each_member's_sign": {"agree": 5, "disagree": 0}, "on_each_pair's_order": {"agree": 10, "disagree": 0}}, "PBEsol against r²SCAN": {"on_each_member's_sign": {"agree": 5, "disagree": 0}, "on_each_pair's_order": {"agree": 10, "disagree": 0}, "mean_difference": 0.23, "mean_absolute_difference_as_percent_of_the_mean_size": 6.7, "mean_absolute_difference_in_changes_between_members_as_percent_of_their_mean_size": 12.4}, "RPBE against r²SCAN": {"on_each_member's_sign": {"agree": 5, "disagree": 0}, "on_each_pair's_order": {"agree": 10, "disagree": 0}, "mean_difference": -0.228, "mean_absolute_difference_as_percent_of_the_mean_size": 6.7, "mean_absolute_difference_in_changes_between_members_as_percent_of_their_mean_size": 6.6}}}, {"quantity": "segregation energy of the lowest state, in eV (negative where it's bound)", "methods_and_checks": ["r²SCAN forms and saddles in the DFT code, from a learned potential's search, with the other methods as single points on those structures, scaled to their own lattices. They're at 0 K, with one defect in a small periodic cell. Each activation energy counts from the lowest state in its own cell, so a boundary that binds the mover can have a higher one than the crystal and still carry more. H, B, C, N and O were made to travel only as interstitials. This sort missed its lab check, of activation energies in metals. Differences between guests in one metal were off by 0.41 eV, or 148% of their measured size. Differences between metals' self-diffusion were off by 0.50 eV, or 54% of their measured size. Most guests' measurements are of the triple product, which includes segregation, and were compared with the route's top over the guest in the perfect crystal. The median of three of our higher-energy boundaries stood for a polycrystal. Each was taken in its easiest direction, though a real polycrystal needs the harder ones too."], "members": [{"member": "(10-11)[1-210] symmetric tilt boundary", "r²SCAN": -0.07, "PBEsol": -0.06, "RPBE": -0.06}, {"member": "(11-22)[1-100] symmetric tilt boundary", "r²SCAN": -0.19, "PBEsol": -0.17, "RPBE": -0.17}, {"member": "(10-12)[1-210] symmetric tilt boundary", "r²SCAN": -0.18, "PBEsol": -0.17, "RPBE": -0.17}, {"member": "(11-21)[1-100] symmetric tilt boundary", "r²SCAN": -0.15, "PBEsol": -0.13, "RPBE": -0.14}, {"member": "Σ7 (21-30)[0001] symmetric tilt boundary", "r²SCAN": -0.49, "PBEsol": -0.46, "RPBE": -0.45}], "agreement": {"margin": 0.05, "all methods": {"on_each_member's_sign": {"agree": 5, "disagree": 0}, "on_each_pair's_order": {"agree": 7, "disagree": 0, "too_close_to_tell": 3}}, "PBEsol against r²SCAN": {"on_each_member's_sign": {"agree": 5, "disagree": 0}, "on_each_pair's_order": {"agree": 7, "disagree": 0, "too_close_to_tell": 3}, "mean_difference": 0.018, "mean_absolute_difference_as_percent_of_the_mean_size": 8.3, "mean_absolute_difference_in_changes_between_members_as_percent_of_their_mean_size": 5.7}, "RPBE against r²SCAN": {"on_each_member's_sign": {"agree": 5, "disagree": 0}, "on_each_pair's_order": {"agree": 7, "disagree": 0, "too_close_to_tell": 3}, "mean_difference": 0.018, "mean_absolute_difference_as_percent_of_the_mean_size": 8.3, "mean_absolute_difference_in_changes_between_members_as_percent_of_their_mean_size": 8.0}}}, {"quantity": "activation energy in the easiest direction less the perfect crystal's, in eV", "methods_and_checks": ["r²SCAN forms and saddles in the DFT code, from a learned potential's search, with the other methods as single points on those structures, scaled to their own lattices. They're at 0 K, with one defect in a small periodic cell. Each activation energy counts from the lowest state in its own cell, so a boundary that binds the mover can have a higher one than the crystal and still carry more. H, B, C, N and O were made to travel only as interstitials. This sort missed its lab check, of activation energies in metals. Differences between guests in one metal were off by 0.41 eV, or 148% of their measured size. Differences between metals' self-diffusion were off by 0.50 eV, or 54% of their measured size. Most guests' measurements are of the triple product, which includes segregation, and were compared with the route's top over the guest in the perfect crystal. The median of three of our higher-energy boundaries stood for a polycrystal. Each was taken in its easiest direction, though a real polycrystal needs the harder ones too."], "members": [{"member": "(10-11)[1-210] symmetric tilt boundary", "r²SCAN": -1.27, "PBEsol": -1.35, "RPBE": -1.18}, {"member": "(11-22)[1-100] symmetric tilt boundary", "r²SCAN": -1.58, "PBEsol": -1.68, "RPBE": -1.47}, {"member": "(10-12)[1-210] symmetric tilt boundary", "r²SCAN": -1.17, "PBEsol": -1.19, "RPBE": -1.07}, {"member": "(11-21)[1-100] symmetric tilt boundary", "r²SCAN": -1.77, "PBEsol": -1.83, "RPBE": -1.63}, {"member": "Σ7 (21-30)[0001] symmetric tilt boundary", "r²SCAN": -2.22, "PBEsol": -2.37, "RPBE": -2.06}], "agreement": {"margin": 0.05, "all methods": {"on_each_member's_sign": {"agree": 5, "disagree": 0}, "on_each_pair's_order": {"agree": 10, "disagree": 0}}, "PBEsol against r²SCAN": {"on_each_member's_sign": {"agree": 5, "disagree": 0}, "on_each_pair's_order": {"agree": 10, "disagree": 0}, "mean_difference": -0.082, "mean_absolute_difference_as_percent_of_the_mean_size": 5.1, "mean_absolute_difference_in_changes_between_members_as_percent_of_their_mean_size": 11.5}, "RPBE against r²SCAN": {"on_each_member's_sign": {"agree": 5, "disagree": 0}, "on_each_pair's_order": {"agree": 10, "disagree": 0}, "mean_difference": 0.12, "mean_absolute_difference_as_percent_of_the_mean_size": 7.5, "mean_absolute_difference_in_changes_between_members_as_percent_of_their_mean_size": 6.9}}}, {"quantity": "activation energy of that mover's dilute flux in the easiest direction less the perfect crystal's, in eV (with the segregation energy counted)", "methods_and_checks": ["r²SCAN forms and saddles in the DFT code, from a learned potential's search, with the other methods as single points on those structures, scaled to their own lattices. They're at 0 K, with one defect in a small periodic cell. Each activation energy counts from the lowest state in its own cell, so a boundary that binds the mover can have a higher one than the crystal and still carry more. H, B, C, N and O were made to travel only as interstitials. This sort missed its lab check, of activation energies in metals. Differences between guests in one metal were off by 0.41 eV, or 148% of their measured size. Differences between metals' self-diffusion were off by 0.50 eV, or 54% of their measured size. Most guests' measurements are of the triple product, which includes segregation, and were compared with the route's top over the guest in the perfect crystal. The median of three of our higher-energy boundaries stood for a polycrystal. Each was taken in its easiest direction, though a real polycrystal needs the harder ones too."], "members": [{"member": "(10-11)[1-210] symmetric tilt boundary", "r²SCAN": -1.33, "PBEsol": -1.41, "RPBE": -1.24}, {"member": "(11-22)[1-100] symmetric tilt boundary", "r²SCAN": -1.76, "PBEsol": -1.85, "RPBE": -1.64}, {"member": "(10-12)[1-210] symmetric tilt boundary", "r²SCAN": -1.36, "PBEsol": -1.35, "RPBE": -1.24}, {"member": "(11-21)[1-100] symmetric tilt boundary", "r²SCAN": -1.92, "PBEsol": -1.97, "RPBE": -1.76}, {"member": "Σ7 (21-30)[0001] symmetric tilt boundary", "r²SCAN": -2.71, "PBEsol": -2.83, "RPBE": -2.51}], "agreement": {"margin": 0.05, "all methods": {"on_each_member's_sign": {"agree": 5, "disagree": 0}, "on_each_pair's_order": {"agree": 9, "disagree": 0, "too_close_to_tell": 1}}, "PBEsol against r²SCAN": {"on_each_member's_sign": {"agree": 5, "disagree": 0}, "on_each_pair's_order": {"agree": 9, "disagree": 0, "too_close_to_tell": 1}, "mean_difference": -0.066, "mean_absolute_difference_as_percent_of_the_mean_size": 3.9, "mean_absolute_difference_in_changes_between_members_as_percent_of_their_mean_size": 9.0}, "RPBE against r²SCAN": {"on_each_member's_sign": {"agree": 5, "disagree": 0}, "on_each_pair's_order": {"agree": 9, "disagree": 0, "too_close_to_tell": 1}, "mean_difference": 0.138, "mean_absolute_difference_as_percent_of_the_mean_size": 7.6, "mean_absolute_difference_in_changes_between_members_as_percent_of_their_mean_size": 7.8}}}]}